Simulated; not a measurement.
{"material": "P6₃/mmc SrAgP(0001) on P-3m1 SnS₂(0001)", "family": "junctions of semiconductors and insulators", "design": {"substrate": "SnS2", "film": "SrAgP", "fit": 1}, "method": "One abrupt interface between two stoichiometric slabs in vacuum, at 0 K, with the film strained to the substrate. Indices are on the axes of each space group's standard setting. Each crystal was relaxed beforehand in r²SCAN+rVV10 in VASP. The learned potential PET-MAD ranked its faces and endings, and with D3 chose the arrangement, and but for magnetic metals and some other magnets set the film's thinning and inner displacements and each slab's far face, which DFT holds as they are. r²SCAN+rVV10 in our DFT code (PAW, 480 eV, dipole correction) relaxed up to 6 Å on each side of the interface, and the same atoms of each slab alone, for up to three pairs of endings. The values are those of the pair with the highest work of separation less the cost of its two cuts, which is the potential's less what the bare slabs gain in DFT. Band edges are those of the unstrained bulk crystals in HSE06, plus any spin–orbit shift from r²SCAN in VASP, lined up by the atoms' potentials in each slab's middle, and followed to the interface along any field there.", "check_against_measurements": {"summary": "The valence offsets were compared with published measurements on 103 pairs, whatever face was measured, and the conduction offsets on 40, many of them derived from measured gaps. They were 0.91 and 0.93 eV off (root mean square). Half of the valence offsets were within 0.38 eV, but 19 missed by over 1 eV, and the worst by 3.9 eV. Sorted afterwards, those with a face that is said to be made neutral by a partly filled plane, or with a warning of a field, did no better than predicting no change, and those with a gap of over 6 eV were about 1.2 eV off. The work and the dipole are unchecked. About a fifth of the library was added after this comparison: most of its magnets, ordered alloys and semimetals, every crystal of over 24 atoms, and those with Pr, Nd or a noble gas.", "properties": {"valence offset": {"bar": "missed, with a mean error in a change of 0.92 eV, against a bar of 0.35 and 1.76 for predicting no change", "least_change_taken_as_resolved": "0.95 eV"}, "conduction offset": {"bar": "missed, with a mean error in a change of 0.70 eV, against a bar of 0.35 and 1.42 for predicting no change", "least_change_taken_as_resolved": "0.95 eV"}}}, "warnings": ["Nothing tests how far the two crystals would react in time, or whether this interface could be grown. Other faces, endings or oxygen contents can give very different values."], "caution": "Some of these results are doubtful; see the notes after them.", "substrate": {"formula": "SnS2", "space_group": "P-3m1", "lattice_lengths_A": [3.664, 3.664, 5.928], "face": "(0001)", "cells_in_the_ending": 1, "outer_planes_before_relaxing": "S, Sn at 1.5 Å, S at 2.9 Å", "on_the_relaxed_bare_face": "each element's outermost atom lies at a depth of 0.0 Å for S and 1.5 Å for Sn", "hse06_gap_eV": 2.28, "r2scan_rvv10_gap_without_spin_orbit_coupling_eV": 1.69, "spin_orbit_coupling_included": true, "bare_ionisation_energy_eV": 7.31, "bare_electron_affinity_eV": 5.03}, "film": {"formula": "SrAgP", "space_group": "P6_3/mmc", "lattice_lengths_A": [4.394, 4.394, 8.251], "face": "(0001)", "cells_in_the_ending": 2, "outer_planes_before_relaxing": "Sr, Ag₂P₂ at 2.1 Å", "on_the_relaxed_bare_face": "each element's outermost atom lies at a depth of 0.0 Å for Sr, 1.6 Å for P and 1.6 Å for Ag", "note": "The lattice lengths are the unstrained crystal's, and the bare levels the strained film's.", "hse06_gap_eV": 0.94, "r2scan_rvv10_gap_without_spin_orbit_coupling_eV": 0.6, "spin_orbit_coupling_included": true, "bare_ionisation_energy_eV": 2.37, "bare_electron_affinity_eV": 1.43}, "fit": "6 cells of SrAgP(0001) on 8 of SnS₂(0001), with [01-10] along [11-20], in 93.0 Å² and 204 atoms; the film is strained by −3.7% and −3.7% in the plane and +3.0% along its normal", "values": {"valence_offset_eV": 1.9, "conduction_offset_eV": 0.56, "work_of_separation_J_per_m2": 1.08, "shortest_distance_across_A": 2.85, "interface_dipole_eV": -3.04, "alignment": "staggered (type II), with the lower conduction edge in SnS₂ and the higher valence edge in SrAgP"}, "standard_errors": {"valence_offset_eV": 0.2, "conduction_offset_eV": 0.2, "interface_dipole_eV": 0.2}, "definitions": {"valence_offset_eV": "The film's valence edge less the substrate's.", "conduction_offset_eV": "The film's conduction edge less the substrate's.", "work_of_separation_J_per_m2": "The energy to part the interface into two relaxed slabs, with the film still strained.", "shortest_distance_across_A": "The shortest distance between an atom of the substrate and one of the film.", "interface_dipole_eV": "How far joining raises the film's levels against the substrate's, from where a common vacuum level puts them.", "standard_errors": "Rough allowances for tied endings, a field in a slab, charge in r²SCAN's bands or a semimetal's gap on the k-mesh. They aren't statistical, and leave out the method's own error."}, "search": ["the learned potential PET-MAD, with D3's dispersion, relaxed 32 placings of 2 pairs of endings, and has a work of separation of 1.27 J/m² for this one", "SnS₂ ends, before relaxing and in one cell of its face, in S, Sn at 1.5 Å, S at 2.9 Å", "SrAgP(0001) is made neutral by a partly filled outer plane, and ends, before relaxing and in 2 cells of its face, in Sr, Ag₂P₂ at 2.1 Å"], "other_endings": ["in the same DFT with SrAgP ending in AgP, Sr₂ at 2.1 Å, which ranks 0.83 J/m² behind: valence offset +1.78 eV, conduction offset +0.44 eV, dipole −0.98 eV and work of separation 0.37 J/m², with a bare ionisation energy of 4.55 eV for SrAgP and Ag–S nearest across (its joined cell's furthest atom, of Ag, moved 0.76 Å; less sure, for charge in r²SCAN's own bands)"], "bonding": "shortest distance across 2.85 Å (Sr–S, the film's atom first); contacts within 1.17 times their covalent radii and 0.7 Å of both atoms' shortest: Sr–S 8.6 per nm² at 2.85–3.28 Å", "structure": {"cell_A": [[7.328, 0.0, 0.0], [0.0, 12.692, 0.0], [0.0, 0.0, 61.44]], "symbols": "S Sn S S Sn S S Sn S S Sn S S Sn S S Sn S S Sn S S Sn S S Sn S S Sn S S Sn S S Sn S S Sn S S Sn S S Sn S S Sn S S Sn S S Sn S S Sn S S Sn S S Sn S S Sn S S Sn S S Sn S S Sn S S Sn S S Sn S S Sn S S Sn S S Sn S S Sn S S Sn S Sr Ag P Ag P Sr Sr Ag P Ag P Sr Sr Ag P Ag P Sr Sr Ag P Ag P Sr Sr Ag P Ag P Sr Sr Ag P Ag P Sr Sr Ag P Ag P Sr Sr Ag P Ag P Sr Sr Ag P Ag P Sr Sr Ag P Ag P Sr Sr Ag P Ag P Sr Sr Ag P Ag P Sr Sr Ag P Ag P Sr Sr Ag P Ag P Sr Sr Ag P Ag P Sr Sr Ag P Ag P Sr Sr Ag P Ag P Sr Sr Ag P Ag P Sr", "substrate_atoms": 96, "positions_from_the_learned_potential_A": [[1.83, 1.06, 6.7], [0.0, 0.0, 8.17], [7.33, 2.12, 9.63], [1.83, 1.06, 12.63], [0.0, 0.0, 14.09], [7.33, 2.12, 15.55], [1.83, 1.06, 18.55], [0.0, 0.0, 20.02], [7.33, 2.12, 21.48], [1.85, 1.05, 24.33], [7.33, 12.64, 25.69], [7.29, 2.02, 27.27], [5.5, 1.06, 6.7], [3.67, 0.0, 8.17], [3.66, 2.12, 9.63], [5.5, 1.06, 12.63], [3.66, 0.0, 14.09], [3.66, 2.12, 15.55], [5.5, 1.06, 18.55], [3.66, 0.0, 20.02], [3.66, 2.12, 21.48], [5.49, 1.11, 24.37], [3.7, 0.04, 25.8], [3.59, 2.12, 27.38], [3.67, 4.23, 6.7], [1.83, 3.18, 8.17], [1.83, 5.29, 9.63], [3.66, 4.23, 12.63], [1.83, 3.17, 14.09], [1.83, 5.29, 15.55], [3.66, 4.23, 18.55], [1.83, 3.17, 20.02], [1.83, 5.29, 21.48], [3.66, 4.29, 24.47], [1.82, 3.13, 25.77], [1.8, 5.21, 27.49], [1.83, 7.41, 6.7], [0.0, 6.35, 8.17], [7.33, 8.46, 9.63], [1.83, 7.4, 12.63], [0.0, 6.35, 14.09], [7.33, 8.46, 15.55], [1.83, 7.4, 18.55], [0.0, 6.35, 20.02], [7.33, 8.46, 21.48], [1.85, 7.34, 24.49], [7.3, 6.33, 25.9], [0.03, 8.56, 27.43], [0.0, 4.23, 6.7], [5.5, 3.18, 8.17], [5.5, 5.29, 9.63], [7.33, 4.23, 12.63], [5.5, 3.17, 14.09], [5.5, 5.29, 15.55], [7.33, 4.23, 18.55], [5.5, 3.17, 20.02], [5.5, 5.29, 21.48], [7.3, 4.24, 24.43], [5.46, 3.21, 25.9], [5.54, 5.29, 27.49], [5.5, 7.41, 6.7], [3.67, 6.35, 8.17], [3.66, 8.46, 9.63], [5.5, 7.4, 12.63], [3.66, 6.35, 14.09], [3.66, 8.46, 15.55], [5.5, 7.4, 18.55], [3.66, 6.35, 20.02], [3.66, 8.46, 21.48], [5.48, 7.4, 24.51], [3.68, 6.36, 26.02], [3.61, 8.49, 27.46], [3.67, 10.58, 6.7], [1.83, 9.52, 8.17], [1.83, 11.64, 9.63], [3.66, 10.58, 12.63], [1.83, 9.52, 14.09], [1.83, 11.63, 15.55], [3.66, 10.58, 18.55], [1.83, 9.52, 20.02], [1.83, 11.63, 21.48], [3.69, 10.57, 24.41], [1.87, 9.5, 25.82], [1.89, 11.67, 27.26], [0.0, 10.58, 6.7], [5.5, 9.52, 8.17], [5.5, 11.64, 9.63], [7.33, 10.58, 12.63], [5.5, 9.52, 14.09], [5.5, 11.63, 15.55], [7.33, 10.58, 18.55], [5.5, 9.52, 20.02], [5.5, 11.63, 21.48], [7.32, 10.49, 24.39], [5.47, 9.54, 25.91], [5.56, 11.66, 27.37], [4.27, 4.9, 54.74], [6.98, 9.13, 53.22], [5.64, 7.01, 53.14], [3.12, 7.02, 52.91], [2.0, 4.9, 52.66], [4.47, 4.9, 50.84], [0.7, 7.01, 50.86], [5.64, 7.02, 48.73], [6.86, 9.13, 48.73], [1.98, 4.9, 48.73], [3.2, 7.02, 48.73], [4.42, 4.9, 46.61], [0.76, 7.02, 46.61], [6.86, 9.13, 44.48], [5.64, 7.02, 44.48], [3.2, 7.02, 44.48], [1.98, 4.9, 44.48], [4.42, 4.9, 42.36], [0.76, 7.02, 42.36], [5.64, 7.02, 40.23], [6.86, 9.13, 40.23], [1.98, 4.9, 40.23], [3.2, 7.02, 40.23], [4.42, 4.9, 38.1], [0.76, 7.02, 38.1], [6.86, 9.13, 35.98], [5.64, 7.02, 35.98], [3.2, 7.02, 35.98], [1.98, 4.9, 35.98], [4.5, 4.9, 33.8], [0.71, 7.03, 33.81], [5.56, 6.99, 31.53], [6.85, 9.12, 31.75], [2.09, 4.91, 31.82], [3.18, 7.04, 31.99], [0.9, 6.99, 29.75], [4.27, 9.13, 54.74], [6.98, 0.67, 53.22], [5.64, 11.24, 53.14], [3.12, 11.25, 52.91], [2.0, 9.13, 52.66], [4.47, 9.13, 50.84], [0.7, 11.24, 50.86], [5.64, 11.25, 48.73], [6.86, 0.67, 48.73], [1.98, 9.13, 48.73], [3.2, 11.25, 48.73], [4.42, 9.13, 46.61], [0.76, 11.25, 46.61], [6.86, 0.67, 44.48], [5.64, 11.25, 44.48], [3.2, 11.25, 44.48], [1.98, 9.13, 44.48], [4.42, 9.13, 42.36], [0.76, 11.25, 42.36], [5.64, 11.25, 40.23], [6.86, 0.67, 40.23], [1.98, 9.13, 40.23], [3.2, 11.25, 40.23], [4.42, 9.13, 38.1], [0.76, 11.25, 38.1], [6.86, 0.67, 35.98], [5.64, 11.25, 35.98], [3.2, 11.25, 35.98], [1.98, 9.13, 35.98], [4.44, 9.13, 33.81], [0.7, 11.25, 33.8], [5.5, 11.25, 31.62], [6.88, 0.68, 31.67], [2.02, 9.15, 31.71], [3.13, 11.25, 32.0], [0.47, 11.18, 29.68], [4.27, 0.67, 54.74], [6.98, 4.9, 53.22], [5.64, 2.78, 53.14], [3.12, 2.78, 52.91], [2.0, 0.67, 52.66], [4.47, 0.67, 50.84], [0.7, 2.78, 50.86], [5.64, 2.78, 48.73], [6.86, 4.9, 48.73], [1.98, 0.67, 48.73], [3.2, 2.78, 48.73], [4.42, 0.67, 46.61], [0.76, 2.78, 46.61], [6.86, 4.9, 44.48], [5.64, 2.78, 44.48], [3.2, 2.78, 44.48], [1.98, 0.67, 44.48], [4.42, 0.67, 42.36], [0.76, 2.78, 42.36], [5.64, 2.78, 40.23], [6.86, 4.9, 40.23], [1.98, 0.67, 40.23], [3.2, 2.78, 40.23], [4.42, 0.67, 38.1], [0.76, 2.78, 38.1], [6.86, 4.9, 35.98], [5.64, 2.78, 35.98], [3.2, 2.78, 35.98], [1.98, 0.67, 35.98], [4.46, 0.68, 33.8], [0.72, 2.77, 33.79], [5.6, 2.8, 31.49], [6.93, 4.9, 31.69], [2.03, 0.66, 31.69], [3.21, 2.77, 32.02], [1.11, 2.9, 29.72]], "relaxed_positions_A": [[1.83, 1.06, 6.7], [0.0, 0.0, 8.17], [7.33, 2.12, 9.63], [1.83, 1.06, 12.63], [0.0, 0.0, 14.09], [7.33, 2.12, 15.55], [1.83, 1.06, 18.55], [0.0, 0.0, 20.02], [7.33, 2.12, 21.48], [1.82, 1.09, 24.36], [7.31, 12.68, 25.75], [7.26, 2.03, 27.33], [5.5, 1.06, 6.7], [3.67, 0.0, 8.17], [3.66, 2.12, 9.63], [5.5, 1.06, 12.63], [3.66, 0.0, 14.09], [3.66, 2.12, 15.55], [5.5, 1.06, 18.55], [3.66, 0.0, 20.02], [3.66, 2.12, 21.48], [5.5, 1.18, 24.42], [3.7, 0.07, 25.82], [3.58, 2.1, 27.41], [3.67, 4.23, 6.7], [1.83, 3.18, 8.17], [1.83, 5.29, 9.63], [3.66, 4.23, 12.63], [1.83, 3.17, 14.09], [1.83, 5.29, 15.55], [3.66, 4.23, 18.55], [1.83, 3.17, 20.02], [1.83, 5.29, 21.48], [3.64, 4.33, 24.54], [1.79, 3.17, 25.83], [1.89, 5.12, 27.63], [1.83, 7.41, 6.7], [0.0, 6.35, 8.17], [7.33, 8.46, 9.63], [1.83, 7.4, 12.63], [0.0, 6.35, 14.09], [7.33, 8.46, 15.55], [1.83, 7.4, 18.55], [0.0, 6.35, 20.02], [7.33, 8.46, 21.48], [1.94, 7.43, 24.57], [7.3, 6.35, 25.99], [0.04, 8.78, 27.61], [0.0, 4.23, 6.7], [5.5, 3.18, 8.17], [5.5, 5.29, 9.63], [7.33, 4.23, 12.63], [5.5, 3.17, 14.09], [5.5, 5.29, 15.55], [7.33, 4.23, 18.55], [5.5, 3.17, 20.02], [5.5, 5.29, 21.48], [7.27, 4.22, 24.48], [5.43, 3.26, 25.98], [5.39, 5.2, 27.63], [5.5, 7.41, 6.7], [3.67, 6.35, 8.17], [3.66, 8.46, 9.63], [5.5, 7.4, 12.63], [3.66, 6.35, 14.09], [3.66, 8.46, 15.55], [5.5, 7.4, 18.55], [3.66, 6.35, 20.02], [3.66, 8.46, 21.48], [5.4, 7.49, 24.59], [3.68, 6.39, 26.14], [3.61, 8.54, 27.58], [3.67, 10.58, 6.7], [1.83, 9.52, 8.17], [1.83, 11.64, 9.63], [3.66, 10.58, 12.63], [1.83, 9.52, 14.09], [1.83, 11.63, 15.55], [3.66, 10.58, 18.55], [1.83, 9.52, 20.02], [1.83, 11.63, 21.48], [3.69, 10.58, 24.49], [1.86, 9.52, 25.94], [1.87, 11.73, 27.29], [0.0, 10.58, 6.7], [5.5, 9.52, 8.17], [5.5, 11.64, 9.63], [7.33, 10.58, 12.63], [5.5, 9.52, 14.09], [5.5, 11.63, 15.55], [7.33, 10.58, 18.55], [5.5, 9.52, 20.02], [5.5, 11.63, 21.48], [7.32, 10.51, 24.47], [5.47, 9.56, 26.03], [5.55, 11.71, 27.41], [4.27, 4.87, 54.84], [6.99, 9.1, 53.32], [5.65, 6.99, 53.24], [3.13, 6.99, 53.01], [2.0, 4.87, 52.77], [4.48, 4.87, 50.94], [0.7, 6.99, 50.96], [5.65, 6.99, 48.83], [6.87, 9.1, 48.83], [1.98, 4.87, 48.83], [3.21, 6.99, 48.83], [4.43, 4.87, 46.71], [0.76, 6.99, 46.71], [6.87, 9.1, 44.58], [5.65, 6.99, 44.58], [3.21, 6.99, 44.58], [1.98, 4.87, 44.58], [4.43, 4.87, 42.46], [0.76, 6.99, 42.46], [5.65, 6.99, 40.33], [6.87, 9.1, 40.33], [1.98, 4.87, 40.33], [3.21, 6.99, 40.33], [4.43, 4.87, 38.21], [0.76, 6.99, 38.21], [6.87, 9.1, 36.08], [5.65, 6.99, 36.08], [3.21, 6.99, 36.08], [1.98, 4.87, 36.08], [4.51, 4.87, 33.89], [0.72, 7.0, 33.93], [5.57, 6.95, 31.54], [6.84, 9.09, 31.81], [2.07, 4.88, 31.89], [3.2, 7.02, 32.06], [0.92, 6.96, 29.74], [4.27, 9.1, 54.84], [6.99, 0.64, 53.32], [5.65, 11.22, 53.24], [3.13, 11.22, 53.01], [2.0, 9.1, 52.77], [4.48, 9.1, 50.94], [0.7, 11.22, 50.96], [5.65, 11.22, 48.83], [6.87, 0.64, 48.83], [1.98, 9.1, 48.83], [3.21, 11.22, 48.83], [4.43, 9.1, 46.71], [0.76, 11.22, 46.71], [6.87, 0.64, 44.58], [5.65, 11.22, 44.58], [3.21, 11.22, 44.58], [1.98, 9.1, 44.58], [4.43, 9.1, 42.46], [0.76, 11.22, 42.46], [5.65, 11.22, 40.33], [6.87, 0.64, 40.33], [1.98, 9.1, 40.33], [3.21, 11.22, 40.33], [4.43, 9.1, 38.21], [0.76, 11.22, 38.21], [6.87, 0.64, 36.08], [5.65, 11.22, 36.08], [3.21, 11.22, 36.08], [1.98, 9.1, 36.08], [4.45, 9.1, 33.91], [0.71, 11.23, 33.92], [5.5, 11.24, 31.67], [6.9, 0.65, 31.73], [1.98, 9.12, 31.78], [3.14, 11.21, 32.08], [0.44, 11.13, 29.68], [4.27, 0.64, 54.84], [6.99, 4.87, 53.32], [5.65, 2.76, 53.24], [3.13, 2.76, 53.01], [2.0, 0.64, 52.77], [4.48, 0.64, 50.94], [0.7, 2.75, 50.96], [5.65, 2.76, 48.83], [6.87, 4.87, 48.83], [1.98, 0.64, 48.83], [3.21, 2.76, 48.83], [4.43, 0.64, 46.71], [0.76, 2.76, 46.71], [6.87, 4.87, 44.58], [5.65, 2.76, 44.58], [3.21, 2.76, 44.58], [1.98, 0.64, 44.58], [4.43, 0.64, 42.46], [0.76, 2.76, 42.46], [5.65, 2.76, 40.33], [6.87, 4.87, 40.33], [1.98, 0.64, 40.33], [3.21, 2.76, 40.33], [4.43, 0.64, 38.21], [0.76, 2.76, 38.21], [6.87, 4.87, 36.08], [5.65, 2.76, 36.08], [3.21, 2.76, 36.08], [1.98, 0.64, 36.08], [4.47, 0.65, 33.9], [0.73, 2.74, 33.9], [5.62, 2.76, 31.46], [6.94, 4.86, 31.7], [2.01, 0.63, 31.75], [3.26, 2.74, 32.09], [1.35, 2.89, 29.67]], "largest_force_eV_per_A": 0.066}, "notes_on_the_results": {"warnings": ["In the slab of SrAgP, the elements' potentials have shifted from the bulk's by amounts that differ by 0.33 eV, and their mean places its edges.", "Alone, the slab of SrAgP has states deep in its gap, as a face that isn't fully reconstructed does. Its bare levels, the dipole and the work may therefore be far from a real surface's, and so may the line-up where the crystals hardly bond.", "In r²SCAN's narrower gaps the two crystals' bands overlap, so charge that passes between them may make the offsets too small."]}, "run_times": ["structure search with the learned potential PET-MAD and D3 (204 atoms): 253 s on 16 vCPUs (AMD EPYC).", "r²SCAN+rVV10 potentials and edges of a bulk crystal in our DFT code, 2 runs (3 to 6 atoms): 4 s each on 16 vCPUs (AMD EPYC).", "HSE06 band edges of a bulk crystal in our DFT code, 2 runs (3 to 6 atoms): 7 to 20 s each on 16 vCPUs (Intel Xeon).", "r²SCAN+rVV10 relaxation of a slab in our DFT code, 4 runs (108 to 204 atoms): 994 to 8,343 s each on 16 vCPUs (Intel Xeon).", "r²SCAN+rVV10 single point of a slab in our DFT code (204 atoms): 1,414 s on 60 vCPUs (Intel Xeon).", "r²SCAN+rVV10 relaxation of a slab in our DFT code, 3 runs (96 to 204 atoms): 26 to 726 s each on 16 vCPUs (AMD EPYC, Intel Xeon).", "r²SCAN+rVV10 single point of a slab in our DFT code, 3 runs (96 to 204 atoms): 26 to 717 s each on 16 vCPUs (AMD EPYC, Intel Xeon).", "r²SCAN+rVV10 single point of a slab in our DFT code (108 atoms): 1,003 s on 16 vCPUs (Intel Xeon)."]}